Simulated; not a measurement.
{"formula": "ZrSb(PO4)3", "space_group": "R3c", "property": "elastic stiffness", "method": {"name": "r²SCAN, from the stresses under small strains with the atoms relaxed, at 0 K", "program": "dft", "known_error": "In our tests of r²SCAN on semiconductors and insulators without moments, the bulk modulus was typically 6% from the measured one (167 crystals), and the shear modulus 4%, mostly too high (57)."}, "notes": ["The values leave out spin–orbit coupling.", "The remaining notes are on the crystal's structure and ground state.", "The gap in r²SCAN is typically 20 to 30% too narrow, by our tests."], "caution": "Some of these results are doubtful; see the notes after them.", "values": {"bulk_modulus_GPa": null, "shear_modulus_GPa": null, "young_modulus_GPa": null, "poisson_ratio": null, "elastically_stable": null, "elastic_constants_GPa": null, "density_g_per_cm3": 3.38}, "structure": {"cell": {"a": 8.722, "c": 22.303}, "sites": [["Zr", "6a", 0, 0, 0.0009], ["Sb", "6a", 0, 0, 0.2173], ["P", "18b", 0.0627, 0.3733, 0.2795], ["O", "18b", 0.0122, 0.1914, 0.5583], ["O", "18b", 0.0592, 0.1956, 0.2725], ["O", "18b", 0.1318, 0.4555, 0.6232], ["O", "18b", 0.1815, 0.4547, 0.336]], "relaxed_in": "r²SCAN", "starting_structure": "a guess, made by putting other elements into another crystal's structure, and relaxing or resizing it with learned potentials"}, "ground_state": {"method": "r²SCAN", "program": "dft", "energy_above_hull_meV_per_atom": 3, "magnetic_order": "none"}, "notes_on_the_results": {"notes": ["A strain of about 1% moves atoms by up to 0.20 Å, too far for the stresses to be taken as linear in it, so there are no reliable elastic constants. The crystal is very soft along that motion, or unstable. Atoms of the site O1, counting that element's sites in the structure's order, move furthest, one of them roughly along [121], under the strain ε₃ = −1%, ε₄ = +1.5% (x along a and y in the plane of a and b).", "A linear fit to the stresses all the same gives, in GPa, C₁₁ = 174, C₁₂ = 62.3, C₁₃ = 64.9, C₃₃ = 68.5, C₄₄ = 56.3, C₁₄ = −23.7 (atoms relaxed under strains of about 1%, x along a and y in the plane of a and b). Hill's mean of those gives a bulk modulus of 78.6 GPa and a shear modulus of 40.4 GPa. These numbers may be far off, and don't count as results."]}, "run_times": {"this_property": ["r²SCAN relaxation in a fixed cell for the elastic constants, 4 runs (34 atoms, 50 k-points): from 44 s (9 steps) to 73 s (8 steps) on 16 vCPUs (AMD EPYC), summing to 4.3 min."]}}